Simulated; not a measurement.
{"material": "amorphous As₃₈S₆₂", "family": "chalcogenide glasses", "design": {"Ge": 0, "As": 38, "Sb": 0, "Si": 0, "Ga": 0, "chalcogens": {"S": 100}}, "nominal_atomic_percent": {"As": 38, "S": 62.0}, "method": "One small cell of this glass, which a learned potential quenched from the melt. r²SCAN-D3 in the DFT code relaxed the atoms without spin, in a cell whose volume the potential had set, and HSE06 was run on the result. A gap lies between a cell's highest filled and lowest empty levels at Γ. The gap without tail states leaves about four orbitals per hundred atoms out of each band. The formation energy is from the elements' crystals, with no correction. The quench is many orders of magnitude faster than any real melt's, and the glass has no hydrogen or pores, so a deposited film may be denser or lighter. This composition may crystallise or unmix when it is really melted. In tests r²SCAN-D3 lowered the potential's resting cells by 20 to 75 meV/atom, so the potential's structures are approximate.", "check_against_measurements": "None of these values has been checked against measurements.", "atoms_in_the_cell": {"As": 30, "S": 49}, "shows_crystalline_order": false, "formation_energy_ev_per_atom": -0.044, "r2scan_gap_ev": 1.61, "r2scan_gap_without_tail_states_ev": 2.059, "hse06_gap_ev": 2.177, "hse06_gap_without_tail_states_ev": 2.654, "relaxation": {"converged": true, "steps": 12, "energy_change_ev": -1.478, "largest_force_left_ev_per_angstrom": 0.052}, "structure_from_the_learned_potential": {"cubic_cell_side_angstrom": 12.93, "positions_angstrom": {"As": [[4.003, 3.81, 5.211], [3.421, 6.324, 9.765], [9.579, 12.118, 9.003], [3.673, 8.642, 3.693], [10.976, 1.55, 3.068], [11.319, 5.413, 8.58], [0.448, 12.364, 5.818], [2.762, 1.675, 7.607], [4.845, 0.074, 10.929], [1.631, 0.407, 12.409], [0.939, 5.261, 12.848], [11.069, 8.55, 9.971], [9.565, 8.608, 1.681], [6.943, 6.348, 6.109], [9.754, 3.506, 9.226], [5.46, 8.503, 10.938], [6.911, 8.554, 3.919], [9.838, 4.387, 5.696], [1.616, 6.44, 5.106], [7.26, 12.676, 0.793], [8.081, 2.962, 1.712], [6.64, 3.353, 10.829], [8.355, 10.145, 10.018], [11.276, 12.022, 2.6], [6.873, 0.578, 8.139], [7.32, 7.152, 12.143], [0.0, 9.539, 7.158], [11.238, 1.712, 0.553], [4.286, 11.378, 2.21], [3.165, 3.078, 1.891]], "S": [[9.994, 9.79, 11.545], [9.29, 8.693, 8.566], [12.346, 6.99, 12.73], [6.895, 6.267, 3.855], [3.408, 7.729, 11.545], [3.214, 5.434, 3.827], [3.105, 7.394, 6.558], [9.2, 6.403, 6.475], [5.415, 7.205, 9.104], [8.772, 3.056, 7.228], [8.344, 12.101, 7.117], [7.417, 8.637, 0.909], [0.345, 4.769, 9.649], [5.045, 4.627, 11.914], [5.366, 3.407, 8.903], [6.245, 1.775, 1.067], [2.812, 12.025, 10.996], [4.053, 9.215, 1.525], [3.708, 10.827, 4.329], [1.274, 11.486, 0.837], [1.424, 8.239, 3.715], [3.453, 1.266, 0.47], [8.127, 4.884, 10.047], [1.739, 10.988, 7.069], [9.23, 2.437, 12.752], [8.195, 0.7, 10.009], [11.908, 4.49, 6.624], [6.06, 5.652, 0.423], [9.158, 8.962, 3.874], [12.801, 3.813, 11.404], [6.61, 8.581, 6.169], [0.644, 12.275, 2.588], [5.865, 11.517, 12.325], [10.83, 12.419, 0.415], [0.826, 1.282, 8.761], [11.674, 10.873, 5.776], [12.372, 10.257, 9.244], [5.366, 12.0, 8.935], [0.093, 4.619, 1.939], [1.994, 7.456, 8.323], [3.553, 2.671, 9.529], [12.347, 0.802, 7.369], [0.925, 2.759, 2.247], [6.504, 11.661, 2.688], [9.878, 6.334, 1.836], [10.544, 6.046, 12.837], [8.751, 1.376, 3.22], [3.756, 2.022, 3.8], [2.133, 3.559, 6.48]]}}, "structure_relaxed_by_dft": {"cubic_cell_side_angstrom": 12.93, "positions_angstrom": {"As": [[4.105, 3.628, 5.33], [3.473, 6.472, 9.701], [9.199, 12.011, 8.59], [3.77, 8.714, 3.848], [11.032, 1.487, 3.329], [11.365, 5.361, 8.478], [12.797, 12.159, 5.691], [3.036, 1.552, 7.66], [4.917, 0.11, 10.929], [1.666, 0.506, 12.566], [0.978, 5.063, 12.495], [10.804, 8.694, 10.221], [9.59, 8.734, 1.73], [6.977, 6.218, 6.14], [9.788, 3.457, 9.046], [5.168, 8.639, 11.329], [6.936, 8.525, 3.984], [9.926, 4.301, 5.517], [1.787, 6.426, 5.333], [7.356, 12.727, 0.886], [8.066, 3.02, 2.034], [6.788, 3.401, 10.714], [8.005, 10.091, 9.641], [11.259, 11.992, 2.565], [6.454, 0.446, 7.896], [7.191, 7.328, 12.336], [12.396, 9.529, 7.424], [11.383, 1.783, 0.862], [4.365, 11.36, 2.169], [3.365, 3.038, 1.918]], "S": [[9.388, 9.975, 11.46], [9.321, 8.614, 8.493], [12.769, 7.047, 12.591], [6.913, 6.248, 3.855], [3.277, 7.44, 11.755], [3.34, 5.349, 4.049], [3.258, 7.486, 6.754], [9.253, 6.258, 6.374], [5.366, 7.672, 9.288], [9.122, 2.785, 6.996], [7.856, 11.981, 6.764], [7.366, 8.718, 1.162], [0.261, 4.221, 9.389], [5.303, 4.81, 11.735], [5.329, 3.538, 8.917], [6.434, 1.916, 0.946], [2.779, 12.259, 10.961], [4.112, 9.128, 1.648], [3.748, 10.926, 4.341], [1.301, 11.44, 0.726], [1.553, 8.076, 3.823], [3.596, 1.198, 0.574], [8.135, 4.9, 9.672], [1.251, 10.792, 6.806], [9.658, 3.078, 0.386], [7.912, 0.72, 9.617], [11.948, 4.63, 6.412], [6.143, 5.6, 0.491], [9.169, 9.009, 3.914], [12.527, 3.716, 11.267], [6.786, 8.449, 6.286], [0.675, 11.982, 2.576], [5.941, 11.571, 12.4], [10.802, 12.527, 0.439], [1.073, 0.746, 8.578], [11.008, 10.873, 6.181], [12.225, 10.358, 9.518], [5.097, 11.851, 8.978], [0.392, 4.643, 1.734], [2.067, 7.811, 8.406], [3.55, 2.683, 9.572], [12.576, 1.05, 7.194], [1.13, 2.8, 2.246], [6.528, 11.769, 2.769], [10.115, 6.498, 1.681], [10.776, 6.522, 12.671], [8.798, 1.281, 3.312], [4.103, 1.954, 3.763], [2.146, 3.233, 6.412]]}}, "run_times": ["a learned potential's quench at 0.5 K/ps in LAMMPS, 4 melts to a run, 4 runs (400 atoms): 4,332 to 5,053 s each on 4 vCPUs (AMD EPYC, Intel Xeon).", "a learned potential's quench of 6 small cells in LAMMPS (79 atoms): 209 s on 4 vCPUs (Intel Xeon).", "r²SCAN-D3 relaxation, 6 runs (79 atoms): 98 to 301 s each on 16 vCPUs (AMD EPYC, Intel Xeon).", "r²SCAN-D3 single point, 6 runs (79 atoms): 7 to 14 s each on 16 vCPUs (AMD EPYC).", "HSE06 single point, 6 runs (79 atoms): 19 to 25 s each on 16 vCPUs (AMD EPYC)."]}